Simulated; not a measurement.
{"formula": "CsAuP2S7", "space_group": "C2/c", "property": "Bader charges", "method": {"name": "r²SCAN+rVV10, with Bader's analysis of the density", "program": "our DFT code", "known_error": "In our tests on over 100 crystals, our DFT code's and VASP's mean charges of an element differed by 0.01 e in the median, and by about 0.3 e at most, in perchlorates, where our DFT code's match a calculation with all the electrons."}, "notes": ["Sites are numbered by element in the order of the structure's list, and are given only where an element's atoms differ by 0.05 e or more.", "A Bader charge is not an oxidation state: in a salt it's usually smaller, and in an alloy it also counts how the atoms share the space.", "Our own script averages the atoms' charges, and gives any maximum of the density on a bond between two like atoms of a non-metal or metalloid to those atoms.", "The values leave out spin–orbit coupling.", "The remaining notes are on the crystal's structure and ground state.", "The gap in r²SCAN+rVV10 is typically 20 to 30% too narrow, by our tests."], "values": {"mean_charges_e": {"Cs": 0.85, "Au": 0.45, "P": 1.69, "S": -0.67}, "charges_of_unlike_sites_e": {"S1": -0.61, "S2": -0.52, "S3": -0.97, "S4": -0.55}, "mean_basin_volumes_Å3": {"Cs": 37.8, "Au": 21.0, "P": 10.1, "S": 29.8}}, "structure": {"cell": {"a": 8.433, "b": 9.241, "c": 14.744, "beta": 89.98}, "sites": [["Cs", "4e", 0, 0.2698, 0.25], ["Au", "4c", 0.25, 0.25, 0], ["P", "8f", 0.0137, 0.1631, 0.6358], ["S", "4e", 0, 0.6932, 0.25], ["S", "8f", 0.0174, 0.3111, 0.5306], ["S", "8f", 0.1901, 0.029, 0.6492], ["S", "8f", 0.2031, 0.0682, 0.8905]], "relaxed_in": "r²SCAN+rVV10", "starting_structure": "a guess, made by putting other elements into another crystal's structure, and relaxing or resizing it with learned potentials"}, "ground_state": {"method": "r²SCAN+rVV10", "program": "our DFT code", "energy_above_hull_meV_per_atom": 0, "magnetic_order": "none"}, "run_times": {"this_property": ["Our DFT code, r²SCAN+rVV10 single point with Bader charges (22 atoms, 72 k-points): 37 s on 16 vCPUs (Intel Xeon)."]}}